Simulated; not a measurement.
{"material": "P6/mmm YSi₂(10-10) on Fm-3m MgO(100)", "family": "metals on semiconductors and insulators", "design": {"substrate": "MgO", "film": "YSi2 P6/mmm", "fit": 1}, "method": "One abrupt interface between two stoichiometric slabs in vacuum, at 0 K, with the film strained to the substrate. Indices are on the axes of each space group's standard setting. Each crystal was relaxed beforehand in r²SCAN+rVV10 in VASP. The learned potential PET-MAD ranked its faces and endings, and with D3 chose the arrangement, and but for magnetic metals and some other magnets set the film's thinning and inner displacements and each slab's far face, which DFT holds as they are. r²SCAN+rVV10 in our DFT code (PAW, 480 eV, dipole correction) relaxed up to 6 Å on each side of the interface, and the same atoms of each slab alone, for up to three pairs of endings. The values are those of the pair with the highest work of separation less the cost of its two cuts, which is the potential's less what the bare slabs gain in DFT. Band edges are those of the unstrained bulk crystals in HSE06, plus any spin–orbit shift from r²SCAN in VASP, lined up by the atoms' potentials in each slab's middle, and followed to the interface along any field there.", "check_against_measurements": {"summary": "The barriers were compared with published measurements on 249 pairs, whatever face was measured and with a pair's two barriers related by its measured gap, and were 0.45 eV off for electrons and 0.53 for holes (root mean square), with the largest misses on wide gaps. Their differences between two substrates under one metal beat predicting none, though for electrons only narrowly without the gaps of over 5 eV, but those between two metals on one substrate didn't: they were 0.44 eV off against 0.38, though 70% of those measured at 0.2 eV or more had the right sign. The works were compared with those of 62 pairs, mostly from liquid drops on ceramics or glass and then raised by 28% (the median by which the solid metals' calculated surface energies exceed their liquids' measured surface tensions), and were 0.76 J/m² too high on average, most of all on nitrides, SiC and diamond, and their differences were worse than predicting none (1.04 against 0.54 J/m²). The dipole is unchecked. Where two metals' barriers were calculated to differ by 0.65 eV or more, the measured difference was typically a third of that, so a ranking of metals is the calculation's, and may not hold in real contacts. The 25 electron barriers that were calculated at 0.6 eV or less, with 1.5 eV or more for holes, were 0.5 eV too low on average. About a fifth of the library was added after this comparison: most of its magnets, ordered alloys and semimetals, every crystal of over 24 atoms, and those with Pr, Nd or a noble gas. Eleven electron barriers with those metals, seven of them Cr's, were then 0.77 eV off, or 0.43 without Cr on BN, which was 2.2 eV too low. Three more were stopped unfinished.", "properties": {"electron barrier": {"bar": "missed, with an error in a change of substrate of 0.63 eV, against a bar of 0.40 and 1.31 for predicting no change", "least_change_taken_as_resolved": "0.65 eV"}, "hole barrier": {"bar": "missed, with an error in a change of substrate of 0.80 eV, against a bar of 0.40 and 1.71 for predicting no change", "least_change_taken_as_resolved": "0.8 eV"}}, "failed": {"a barrier's change between two metals on one substrate": "an error of 0.44 eV, against a bar of 0.40 and 0.38 for predicting no change", "work of separation": "an error in a change of 1.04 J/m², against a bar of 0.45 and 0.54 for predicting no change"}}, "known_limit": "Against measurements of liquid metals on crystals with a gap, this method's works of separation did worse than predicting no change. They are those of ideal, clean faces, and can be many times the measured ones, above all on diamond, SiC and nitrides. Our DFT code often warns that a k-mesh, which is shifted off Γ, lacks the crystal's symmetry. For 107 bulk crystals with that warning, the HSE06 gaps were within 0.1 eV of VASP's. Its effect on the slabs is untested.", "warnings": ["Nothing tests how far the two crystals would react in time, or whether this interface could be grown. Other faces, endings or oxygen contents can give very different values."], "substrate": {"formula": "MgO", "space_group": "Fm-3m", "lattice_lengths_A": [4.185, 4.185, 4.185], "face": "(100)", "cells_in_the_ending": 1, "outer_planes_before_relaxing": "MgO, MgO at 2.1 Å", "on_the_relaxed_bare_face": "each element's outermost atom lies at a depth of 0.0 Å for O and 0.0 Å for Mg", "hse06_gap_eV": 6.69, "r2scan_rvv10_gap_without_spin_orbit_coupling_eV": 5.78, "spin_orbit_coupling_included": false, "bare_ionisation_energy_eV": 6.3, "bare_electron_affinity_eV": -0.39}, "film": {"formula": "YSi2", "space_group": "P6/mmm", "lattice_lengths_A": [4.067, 4.067, 3.975], "face": "(10-10)", "cells_in_the_ending": 1, "outer_planes_before_relaxing": "Si, Y at 1.2 Å, Si at 2.3 Å", "on_the_relaxed_bare_face": "each element's outermost atom lies at a depth of 0.0 Å for Si and 1.1 Å for Y", "note": "The lattice lengths are the unstrained crystal's, and the bare levels the strained film's.", "bare_work_function_eV": 4.53}, "fit": "5 cells of YSi₂(10-10) on 9 of MgO(100), with [2-423] along [011], in 78.8 Å² and 222 atoms; the film is strained by −0.1% and −2.4% in the plane and +2.2% along its normal", "values": {"electron_barrier_eV": 3.51, "hole_barrier_eV": 3.19, "work_of_separation_J_per_m2": 0.47, "shortest_distance_across_A": 1.81, "interface_dipole_eV": 1.41}, "standard_errors": {}, "definitions": {"electron_barrier_eV": "The substrate's conduction edge less the Fermi level.", "hole_barrier_eV": "The Fermi level less the substrate's valence edge.", "work_of_separation_J_per_m2": "The energy to part the interface into two relaxed slabs, with the film still strained.", "shortest_distance_across_A": "The shortest distance between an atom of the substrate and one of the film.", "interface_dipole_eV": "How far joining raises the film's levels against the substrate's, from where a common vacuum level puts them."}, "search": ["the learned potential PET-MAD, with D3's dispersion, relaxed 32 placings, and has a work of separation of 0.58 J/m² for this one", "MgO ends, before relaxing and in one cell of its face, in MgO, MgO at 2.1 Å", "YSi₂ ends, before relaxing and in one cell of its face, in Si, Y at 1.2 Å, Si at 2.3 Å"], "other_endings": [], "bonding": "shortest distance across 1.81 Å (Si–O, the film's atom first); contacts within 1.17 times their covalent radii and 0.7 Å of both atoms' shortest: Si–O 1.3 per nm² at 1.81 Å", "structure": {"cell_A": [[8.877, 0.0, 0.0], [0.0, 8.877, 0.0], [0.0, 0.0, 46.08]], "symbols": "Mg O Mg O Mg O Mg O Mg O Mg O Mg O Mg O Mg O Mg O Mg O Mg O Mg O Mg O Mg O Mg O Mg O Mg O Mg O Mg O Mg O Mg O Mg O Mg O Mg O Mg O Mg O Mg O Mg O Mg O Mg O Mg O Mg O Mg O Mg O Mg O Mg O Mg O Mg O Mg O Mg O Mg O Mg O Mg O Mg O Mg O Mg O Mg O Mg O Mg O Mg O Mg O Mg O Mg O Mg O Mg O Mg O Mg O Mg O Mg O Mg O Mg O Mg O Mg O Mg O Mg O Mg O Mg O Mg O Mg O Mg O Mg O Mg O Mg O Mg O Mg O Mg O Mg O Mg O Mg O Mg O Si Y Si Si Y Si Si Y Si Si Y Si Si Y Si Si Y Si Si Y Si Si Y Si Si Y Si Si Y Si Si Y Si Si Y Si Si Y Si Si Y Si Si Y Si Si Y Si Si Y Si Si Y Si Si Y Si Si Y Si", "substrate_atoms": 162, "positions_from_the_learned_potential_A": [[8.87, 8.88, 6.81], [1.48, 1.48, 6.79], [1.48, 1.48, 8.9], [8.87, 8.88, 8.92], [2.96, 2.96, 10.99], [1.48, 1.48, 11.01], [1.48, 1.48, 13.09], [0.0, 2.96, 13.09], [0.0, 0.0, 15.18], [1.48, 1.48, 15.18], [1.48, 1.48, 17.28], [2.96, 0.0, 17.28], [0.0, 0.0, 19.38], [1.48, 1.48, 19.35], [1.48, 1.48, 21.47], [0.0, 0.0, 21.43], [0.0, 0.0, 23.54], [1.48, 1.48, 23.53], [8.87, 2.96, 6.81], [1.48, 4.44, 6.79], [1.48, 4.44, 8.9], [8.87, 2.96, 8.92], [2.96, 5.92, 10.99], [1.48, 4.44, 11.01], [1.48, 4.44, 13.09], [0.0, 5.92, 13.09], [0.0, 2.96, 15.18], [1.48, 4.44, 15.18], [1.48, 4.44, 17.28], [2.96, 2.96, 17.28], [0.0, 2.96, 19.39], [1.48, 4.44, 19.35], [1.48, 4.44, 21.49], [0.0, 2.96, 21.44], [8.87, 2.96, 23.59], [1.49, 4.46, 23.56], [8.87, 5.92, 6.81], [1.48, 7.4, 6.79], [1.48, 7.4, 8.9], [8.87, 5.92, 8.92], [2.96, 8.88, 10.99], [1.48, 7.4, 11.01], [1.48, 7.4, 13.09], [0.0, 8.88, 13.09], [0.0, 5.92, 15.18], [1.48, 7.4, 15.18], [1.48, 7.4, 17.28], [2.96, 5.92, 17.28], [0.0, 5.92, 19.39], [1.48, 7.4, 19.35], [1.48, 7.4, 21.47], [0.0, 5.92, 21.44], [0.01, 5.92, 23.59], [1.48, 7.41, 23.53], [2.96, 8.88, 6.81], [4.44, 1.48, 6.79], [4.44, 1.48, 8.9], [2.96, 8.88, 8.92], [5.92, 2.96, 10.99], [4.44, 1.48, 11.01], [4.44, 1.48, 13.09], [2.96, 2.96, 13.09], [2.96, 0.0, 15.18], [4.44, 1.48, 15.18], [4.44, 1.48, 17.28], [5.92, 8.88, 17.28], [2.96, 0.0, 19.39], [4.44, 1.48, 19.35], [4.43, 1.48, 21.48], [2.96, 8.88, 21.44], [2.96, 0.01, 23.59], [4.42, 1.49, 23.55], [2.96, 2.96, 6.81], [4.44, 4.44, 6.79], [4.44, 4.44, 8.9], [2.96, 2.96, 8.92], [5.92, 5.92, 10.99], [4.44, 4.44, 11.01], [4.44, 4.44, 13.09], [2.96, 5.92, 13.09], [2.96, 2.96, 15.18], [4.44, 4.44, 15.18], [4.44, 4.44, 17.28], [5.92, 2.96, 17.28], [2.96, 2.96, 19.39], [4.44, 4.44, 19.35], [4.44, 4.44, 21.48], [2.96, 2.97, 21.45], [2.94, 2.96, 23.6], [4.44, 4.44, 23.59], [2.96, 5.92, 6.81], [4.44, 7.4, 6.79], [4.44, 7.4, 8.9], [2.96, 5.92, 8.92], [5.92, 8.88, 10.99], [4.44, 7.4, 11.01], [4.44, 7.4, 13.09], [2.96, 8.88, 13.09], [2.96, 5.92, 15.18], [4.44, 7.4, 15.18], [4.44, 7.4, 17.28], [5.92, 5.92, 17.28], [2.96, 5.92, 19.39], [4.44, 7.4, 19.35], [4.45, 7.4, 21.48], [2.97, 5.92, 21.45], [2.96, 5.94, 23.59], [4.46, 7.39, 23.55], [5.92, 8.88, 6.81], [7.4, 1.48, 6.79], [7.4, 1.48, 8.9], [5.92, 8.88, 8.92], [8.88, 2.96, 10.99], [7.4, 1.48, 11.01], [7.4, 1.48, 13.09], [5.92, 2.96, 13.09], [5.92, 0.0, 15.18], [7.4, 1.48, 15.18], [7.4, 1.48, 17.28], [8.88, 0.0, 17.28], [5.92, 0.0, 19.39], [7.4, 1.48, 19.35], [7.4, 1.48, 21.47], [5.92, 8.88, 21.44], [5.92, 8.87, 23.59], [7.4, 1.47, 23.53], [5.92, 2.96, 6.81], [7.4, 4.44, 6.79], [7.4, 4.44, 8.9], [5.92, 2.96, 8.92], [8.88, 5.92, 10.99], [7.4, 4.44, 11.01], [7.4, 4.44, 13.09], [5.92, 5.92, 13.09], [5.92, 2.96, 15.18], [7.4, 4.44, 15.18], [7.4, 4.44, 17.28], [8.88, 2.96, 17.28], [5.92, 2.96, 19.39], [7.4, 4.44, 19.35], [7.4, 4.43, 21.48], [5.91, 2.96, 21.45], [5.92, 2.94, 23.59], [7.39, 4.42, 23.55], [5.92, 5.92, 6.81], [7.4, 7.4, 6.79], [7.4, 7.4, 8.9], [5.92, 5.92, 8.92], [8.88, 8.88, 10.99], [7.4, 7.4, 11.01], [7.4, 7.4, 13.09], [5.92, 8.88, 13.09], [5.92, 5.92, 15.18], [7.4, 7.4, 15.18], [7.4, 7.4, 17.28], [8.88, 5.92, 17.28], [5.92, 5.92, 19.39], [7.4, 7.4, 19.35], [7.4, 7.39, 21.47], [5.92, 5.91, 21.45], [5.94, 5.92, 23.59], [7.41, 7.4, 23.52], [2.64, 3.5, 39.29], [5.31, 2.61, 38.19], [6.19, 5.28, 37.0], [4.42, 4.39, 35.76], [7.08, 3.5, 34.54], [4.42, 4.39, 33.44], [2.64, 3.5, 32.2], [5.3, 2.62, 31.08], [6.17, 5.27, 29.87], [4.41, 4.4, 28.58], [7.08, 3.53, 27.44], [4.42, 4.4, 26.22], [7.97, 1.72, 39.29], [1.75, 0.84, 38.19], [2.64, 3.51, 37.0], [0.87, 2.61, 35.76], [3.53, 1.73, 34.54], [0.87, 2.61, 33.44], [7.97, 1.73, 32.2], [1.76, 0.84, 31.09], [2.67, 3.51, 29.87], [0.87, 2.65, 28.68], [3.56, 1.73, 27.43], [0.87, 2.54, 26.41], [4.42, 8.82, 39.29], [7.08, 7.94, 38.19], [7.97, 1.73, 37.0], [6.19, 0.84, 35.76], [8.85, 8.83, 34.54], [6.19, 0.84, 33.44], [4.42, 8.83, 32.2], [7.08, 7.94, 31.09], [7.96, 1.75, 29.89], [6.18, 0.86, 28.67], [8.86, 8.83, 27.63], [6.27, 0.84, 26.41], [0.86, 7.05, 39.29], [3.53, 6.16, 38.19], [4.42, 8.83, 37.0], [2.64, 7.94, 35.76], [5.3, 7.05, 34.54], [2.64, 7.94, 33.44], [0.86, 7.06, 32.2], [3.53, 6.16, 31.08], [4.42, 8.83, 29.89], [2.65, 7.95, 28.67], [5.29, 7.07, 27.44], [2.57, 7.95, 26.4], [6.19, 5.27, 39.29], [8.86, 4.39, 38.19], [0.86, 7.06, 37.0], [7.97, 6.16, 35.76], [1.75, 5.28, 34.54], [7.97, 6.16, 33.44], [6.19, 5.28, 32.2], [8.86, 4.39, 31.09], [0.88, 7.03, 29.89], [7.96, 6.16, 28.68], [1.75, 5.27, 27.43], [7.97, 6.24, 26.41]], "relaxed_positions_A": [[8.87, 8.88, 6.81], [1.48, 1.48, 6.79], [1.48, 1.48, 8.9], [8.87, 8.88, 8.92], [2.96, 2.96, 10.99], [1.48, 1.48, 11.01], [1.48, 1.48, 13.09], [0.0, 2.96, 13.09], [0.0, 0.0, 15.18], [1.48, 1.48, 15.18], [1.48, 1.48, 17.28], [2.96, 0.0, 17.28], [-0.0, -0.0, 19.38], [1.48, 1.48, 19.38], [1.47, 1.48, 21.48], [-0.0, -0.0, 21.45], [-0.0, 0.0, 23.55], [1.46, 1.47, 23.54], [8.87, 2.96, 6.81], [1.48, 4.44, 6.79], [1.48, 4.44, 8.9], [8.87, 2.96, 8.92], [2.96, 5.92, 10.99], [1.48, 4.44, 11.01], [1.48, 4.44, 13.09], [0.0, 5.92, 13.09], [0.0, 2.96, 15.18], [1.48, 4.44, 15.18], [1.48, 4.44, 17.28], [2.96, 2.96, 17.28], [-0.0, 2.96, 19.38], [1.49, 4.44, 19.38], [1.48, 4.44, 21.5], [0.0, 2.97, 21.47], [8.87, 2.96, 23.6], [1.5, 4.46, 23.59], [8.87, 5.92, 6.81], [1.48, 7.4, 6.79], [1.48, 7.4, 8.9], [8.87, 5.92, 8.92], [2.96, 8.88, 10.99], [1.48, 7.4, 11.01], [1.48, 7.4, 13.09], [0.0, 8.88, 13.09], [0.0, 5.92, 15.18], [1.48, 7.4, 15.18], [1.48, 7.4, 17.28], [2.96, 5.92, 17.28], [0.0, 5.91, 19.38], [1.48, 7.39, 19.38], [1.48, 7.4, 21.48], [0.0, 5.91, 21.47], [0.01, 5.92, 23.6], [1.47, 7.41, 23.54], [2.96, 8.88, 6.81], [4.44, 1.48, 6.79], [4.44, 1.48, 8.9], [2.96, 8.88, 8.92], [5.92, 2.96, 10.99], [4.44, 1.48, 11.01], [4.44, 1.48, 13.09], [2.96, 2.96, 13.09], [2.96, 0.0, 15.18], [4.44, 1.48, 15.18], [4.44, 1.48, 17.28], [5.92, 8.88, 17.28], [2.96, -0.0, 19.38], [4.44, 1.49, 19.38], [4.43, 1.48, 21.5], [2.96, 8.88, 21.47], [2.96, 0.01, 23.6], [4.42, 1.5, 23.59], [2.96, 2.96, 6.81], [4.44, 4.44, 6.79], [4.44, 4.44, 8.9], [2.96, 2.96, 8.92], [5.92, 5.92, 10.99], [4.44, 4.44, 11.01], [4.44, 4.44, 13.09], [2.96, 5.92, 13.09], [2.96, 2.96, 15.18], [4.44, 4.44, 15.18], [4.44, 4.44, 17.28], [5.92, 2.96, 17.28], [2.95, 2.96, 19.37], [4.44, 4.44, 19.36], [4.44, 4.44, 21.39], [2.98, 2.99, 21.51], [2.88, 2.91, 23.63], [4.44, 4.43, 24.09], [2.96, 5.92, 6.81], [4.44, 7.4, 6.79], [4.44, 7.4, 8.9], [2.96, 5.92, 8.92], [5.92, 8.88, 10.99], [4.44, 7.4, 11.01], [4.44, 7.4, 13.09], [2.96, 8.88, 13.09], [2.96, 5.92, 15.18], [4.44, 7.4, 15.18], [4.44, 7.4, 17.28], [5.92, 5.92, 17.28], [2.96, 5.92, 19.37], [4.44, 7.39, 19.38], [4.44, 7.4, 21.5], [2.99, 5.9, 21.51], [2.91, 5.99, 23.63], [4.46, 7.37, 23.59], [5.92, 8.88, 6.81], [7.4, 1.48, 6.79], [7.4, 1.48, 8.9], [5.92, 8.88, 8.92], [8.88, 2.96, 10.99], [7.4, 1.48, 11.01], [7.4, 1.48, 13.09], [5.92, 2.96, 13.09], [5.92, 0.0, 15.18], [7.4, 1.48, 15.18], [7.4, 1.48, 17.28], [8.88, 0.0, 17.28], [5.91, -0.0, 19.38], [7.39, 1.48, 19.38], [7.4, 1.47, 21.48], [5.91, 8.88, 21.47], [5.92, 8.87, 23.6], [7.41, 1.46, 23.54], [5.92, 2.96, 6.81], [7.4, 4.44, 6.79], [7.4, 4.44, 8.9], [5.92, 2.96, 8.92], [8.88, 5.92, 10.99], [7.4, 4.44, 11.01], [7.4, 4.44, 13.09], [5.92, 5.92, 13.09], [5.92, 2.96, 15.18], [7.4, 4.44, 15.18], [7.4, 4.44, 17.28], [8.88, 2.96, 17.28], [5.92, 2.95, 19.37], [7.39, 4.44, 19.38], [7.4, 4.43, 21.5], [5.89, 2.98, 21.51], [5.96, 2.88, 23.63], [7.37, 4.42, 23.59], [5.92, 5.92, 6.81], [7.4, 7.4, 6.79], [7.4, 7.4, 8.9], [5.92, 5.92, 8.92], [8.88, 8.88, 10.99], [7.4, 7.4, 11.01], [7.4, 7.4, 13.09], [5.92, 8.88, 13.09], [5.92, 5.92, 15.18], [7.4, 7.4, 15.18], [7.4, 7.4, 17.28], [8.88, 5.92, 17.28], [5.92, 5.92, 19.37], [7.39, 7.39, 19.38], [7.4, 7.4, 21.48], [5.9, 5.89, 21.51], [5.99, 5.96, 23.63], [7.41, 7.4, 23.54], [2.65, 3.51, 39.26], [5.31, 2.63, 38.16], [6.2, 5.3, 36.98], [4.43, 4.41, 35.74], [7.09, 3.52, 34.52], [4.43, 4.4, 33.42], [2.65, 3.52, 32.18], [5.31, 2.64, 31.06], [6.11, 5.27, 29.82], [4.42, 4.41, 28.39], [7.08, 3.54, 27.42], [4.43, 4.42, 25.9], [7.98, 1.74, 39.26], [1.76, 0.86, 38.16], [2.65, 3.52, 36.98], [0.88, 2.63, 35.74], [3.54, 1.74, 34.52], [0.87, 2.63, 33.42], [7.97, 1.75, 32.18], [1.77, 0.87, 31.08], [2.74, 3.55, 29.82], [0.9, 2.68, 28.67], [3.56, 1.75, 27.41], [0.88, 2.55, 26.42], [4.42, 8.84, 39.26], [7.09, 7.96, 38.16], [7.97, 1.75, 36.98], [6.2, 0.85, 35.74], [8.86, 8.84, 34.52], [6.2, 0.85, 33.42], [4.42, 8.85, 32.18], [7.08, 7.95, 31.08], [7.98, 1.78, 29.87], [6.19, 0.87, 28.65], [8.86, 8.85, 27.66], [6.28, 0.86, 26.4], [0.87, 7.07, 39.26], [3.54, 6.18, 38.16], [4.42, 8.85, 36.98], [2.65, 7.96, 35.74], [5.31, 7.07, 34.52], [2.65, 7.96, 33.42], [0.87, 7.07, 32.18], [3.54, 6.17, 31.06], [4.42, 8.85, 29.86], [2.66, 7.95, 28.65], [5.29, 7.08, 27.42], [2.58, 7.96, 26.39], [6.2, 5.29, 39.26], [8.87, 4.41, 38.16], [0.87, 7.08, 36.98], [7.98, 6.18, 35.74], [1.76, 5.29, 34.52], [7.98, 6.18, 33.42], [6.2, 5.3, 32.18], [8.86, 4.41, 31.06], [0.88, 7.04, 29.87], [7.96, 6.14, 28.67], [1.77, 5.28, 27.4], [7.97, 6.27, 26.42]], "largest_force_eV_per_A": 0.057}, "run_times": ["structure search with the learned potential PET-MAD and D3 (222 atoms): 264 s on 16 vCPUs (AMD EPYC).", "r²SCAN+rVV10 potentials and edges of a bulk crystal in our DFT code (2 atoms): 6 s on 16 vCPUs (Intel Xeon).", "HSE06 band edges of a bulk crystal in our DFT code (2 atoms): 4 s on 16 vCPUs (AMD EPYC).", "r²SCAN+rVV10 relaxation of a slab in our DFT code, 3 runs (60 to 222 atoms): 32 to 1,108 s each on 16 vCPUs (AMD EPYC).", "r²SCAN+rVV10 single point of a slab in our DFT code, 3 runs (60 to 222 atoms): 30 to 508 s each on 16 vCPUs (AMD EPYC)."]}